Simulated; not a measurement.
{"property": "how strain changes a point defect's energies", "host": "4H-SiC", "formula": "SiC", "defect": "N on a site of C", "symbol": "N_C", "method": "Plane-wave PAW DFT, in a supercell of 160 sites with one k-point away from Γ, Gaussian smearing of 0.01 eV and no symmetry, at 0 K and without vibrations, dispersion or spin–orbit coupling. Each charge starts from its own lowest site, structure and spin, which a search of many sites, rebonded shapes and random moves had found in r²SCAN and HSE06, without strain and with an older build. HSE06 relaxed the atoms to 0.005 eV/Å without strain, and to 0.01 at each strain of the series. DD-r²SCAN and r²SCAN each moved the atoms again, without strain. Each method has its own lattice and elastic constants, and its cutoff's middle is 510 eV in HSE06, 570 eV in DD-r²SCAN and 570 eV in r²SCAN. DD-r²SCAN is a dielectric-dependent global hybrid on r²SCAN, whose 15.1% of exact exchange is the inverse of r²SCAN's optical permittivity. G₀W₀ gives only the slope of the host's gap, on r²SCAN's orbitals and lattice and among 6×6×2 k-points. Each relaxed cell was searched for lower electronic states. A strained one starts from the unstrained structure and magnetic order, so another form may come lower under strain. Dipoles come from the stress less the perfect supercell's, averaged over the defect's own symmetry. Charged formation energies have Kumagai and Oba's correction, with r²SCAN's static permittivity and its slope in the strain. Their dipoles take the band edge's own slope, in place of the program's estimated offset.", "known_error": "Against measurements, and as a share of their mean size, HSE06 missed the volumes of 12 dopants in Si, Ge, GaAs and diamond by 20% on average, the pressure shifts of 16 levels in Si, Ge, GaAs and InP by 19%, and the traceless dipoles of 6 defects in Si and diamond by 26%, with every clear sign right. Most of those levels' shifts are largely the band's own. No other host was checked, and so no oxide or nitride.", "definitions": "Strain and stress are positive in tension. The conventional cell's a lies along x and its b in the plane of x and y, and tensors are listed as xx, yy, zz, yz, xz and xy. The elastic dipole is minus the formation energy's slope in the strain, with the atoms' chemical potentials fixed. The relaxation volume is that energy's slope in the pressure, where 1 Å³ is 6.24 meV/GPa. It's the crystal's change of volume at a fixed number of sites. An atom's listed neighbours are only its nearest, and may leave out bonds that are over about a tenth longer. A charged defect's values depend on where its electrons go, and have the Fermi level tied to the valence band's top unless they name the conduction band. Where a strain splits either edge, dipoles and slopes take its mean, while the series takes the highest valence state and the lowest conduction one. Under biaxial strain the crystal is a film on the named plane with a free face, and under uniaxial stress a bar along the named direction with free sides, both by linear elasticity. The values hold only for the printed form and its copies under the host's symmetry. Any form on an unlike site or along an unlike bond (basal instead of along c, or the reverse) wasn't strained, though it can lie close in energy and have slopes of the other sign.", "notes": [], "host_crystal": {"space_group": "P6_3mc", "a_b_c_Å": {"HSE06": [3.073, 3.073, 10.056], "DD-r²SCAN": [3.069, 3.069, 10.048], "r²SCAN": [3.078, 3.078, 10.077]}, "volume_per_atom_Å3": {"HSE06": 10.28, "DD-r²SCAN": 10.25, "r²SCAN": 10.33}, "bulk_modulus_GPa": {"HSE06": 232, "DD-r²SCAN": 235, "r²SCAN": 227}, "elastic_constants_in_HSE06_GPa": {"C11": 528, "C12": 115, "C13": 57, "C33": 577, "C44": 171, "C66": 207}, "band_gap_eV": {"HSE06": 3.15, "DD-r²SCAN": 3.51, "r²SCAN": 2.61}, "gap_under_pressure_meV_per_GPa": {"HSE06": 2.3, "DD-r²SCAN": 3.0, "r²SCAN": 2.3, "G₀W₀": 4.4}, "dipole_to_add_per_unit_charge_for_the_conduction_band_in_HSE06_eV": [-2.6, -2.6, 6.8, 0.0, 0.0, 0.0]}, "states": [{"charge": 1, "net_spin_μB": 0, "structure_in_HSE06": {"point_group_within_0.1_Å": "3m", "in_words": "One N has 4 Si at 1.90 to 1.91 Å, and lies on a site of C, which in the perfect crystal has 4 neighbours at a mean 1.88 Å.", "nearest_atoms_Å": ["N 0.00 0.00 0.00", "Si 1.55 0.90 0.63", "Si 0.00 -1.79 0.63", "Si 0.00 0.00 -1.91", "Si -1.55 0.90 0.63"]}, "Bader_charges_and_volumes_in_HSE06": "N -2.37 e and 14.5 Å³; the perfect host's C -2.86 e and 16.3 Å³; the perfect host's Si +2.86 e and 4.3 Å³", "elastic_dipole_eV": {"HSE06": [-2.4, -2.4, -7.3, 0.0, 0.0, 0.0], "DD-r²SCAN": [-2.6, -2.6, -7.4, 0.0, 0.0, 0.0], "r²SCAN": [-2.2, -2.2, -7.1, 0.0, 0.0, 0.0]}, "relaxation_volume_Å3": {"HSE06": -2.8, "DD-r²SCAN": -2.9, "r²SCAN": -2.7}, "relaxation_volume_with_the_Fermi_level_at_the_conduction_band_Å3": {"HSE06": -2.4, "DD-r²SCAN": -2.4, "r²SCAN": -2.3}, "slopes_of_the_formation_energy": {"meV_per_%_of_biaxial_strain": {"(0 0 1)": {"HSE06": 34, "DD-r²SCAN": 38, "r²SCAN": 31}}, "meV_per_%_of_strain_under_uniaxial_stress": {"[1 0 0]": {"HSE06": 13, "DD-r²SCAN": 15, "r²SCAN": 12}}}}], "agreement_of_the_methods": "Each of the defect's volumes and slopes has 3 methods. Of the 4 that aren't close to zero, they agree on every sign, and their range is a median 12% of the largest size.", "series_in_HSE06": {"hydrostatic_pressure": {"volume_change_%": [-1.5, 0.0, 1.5], "pressure_GPa": [3.6, 0.0, -3.38], "band_gap_eV": [3.153, 3.146, 3.138], "charge_+1": {"change_in_formation_energy_meV": [-61, 0, 60], "the_same_at_the_conduction_band_meV": [-54, 0, 52], "mean_distance_from_N_to_its_4_nearest_Si_Å": [1.894, 1.904, 1.914]}}, "biaxial_strain_on_(0 0 1)": {"strain_%": [-2.0, -1.0, 0.0, 1.0, 2.0], "stress_GPa": [-13.7, -6.58, 0.0, 6.06, 11.62], "volume_change_per_unit_strain": 1.8, "band_gap_eV": [2.986, 3.073, 3.146, 3.145, 3.042], "rise_of_the_valence_top_beyond_its_mean_slope_meV": [13, 3, 0, 64, 161], "charge_+1": {"change_in_formation_energy_meV": [-62, -33, 0, 95, 219], "the_same_at_the_conduction_band_meV": [-222, -106, 0, 94, 115], "mean_distance_from_N_to_its_4_nearest_Si_Å": [1.88, 1.892, 1.904, 1.916, 1.929]}}, "uniaxial_stress_along_[1 0 0]": {"strain_%": [-1.0, 0.0, 1.0], "stress_GPa": [-5.12, 0.0, 4.87], "volume_change_per_unit_strain": 0.71, "band_gap_eV": [3.04, 3.146, 3.069], "rise_of_the_valence_top_beyond_its_mean_slope_meV": [55, 0, 50], "charge_+1": {"change_in_formation_energy_meV": [40, 0, 62], "the_same_at_the_conduction_band_meV": [-66, 0, -15], "mean_distance_from_N_to_its_4_nearest_Si_Å": [1.899, 1.904, 1.909]}}}, "run_times": ["HSE06 relaxation and search for lower states of the perfect supercell, in the DFT code (160 atoms): 21 s on one H100.", "HSE06 relaxation and search for lower states, in the DFT code (160 atoms): 22 s on one H100.", "HSE06 relaxations and searches for lower states under strain of the perfect supercell, in the DFT code, 3 runs (160 atoms): 33 to 60 s each on one H200.", "HSE06 relaxations and searches for lower states under strain, in the DFT code (160 atoms): 117 s on one H100.", "DD-r²SCAN relaxation and search for lower states of the perfect supercell, in the DFT code (160 atoms): 26 s on one H100.", "DD-r²SCAN relaxation and search for lower states, in the DFT code (160 atoms): 45 s on one H200.", "r²SCAN relaxation and search for lower states of the perfect supercell, in the DFT code (160 atoms): 89 s on 8 vCPUs (AMD EPYC).", "r²SCAN relaxation and search for lower states, in the DFT code (160 atoms): 68 s on 8 vCPUs (AMD EPYC)."]}